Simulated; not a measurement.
{"property": "how strain changes a hop's barrier", "host": "wurtzite BeO", "formula": "BeO", "defect": "an interstitial Cu", "symbol": "Cu_i", "charges": [1], "method": "Plane-wave PAW DFT, as the runs below name it.", "no_result": "The saddle search stopped at step 4 on a point that it couldn't confirm as either a saddle or a minimum.", "run_times": ["r²SCAN relaxation and search for lower states of the perfect supercell, in the DFT code (224 atoms): 176 s on 8 vCPUs (AMD EPYC).", "r²SCAN relaxation and search for lower states, in the DFT code (225 atoms): 145 s on 8 vCPUs (AMD EPYC).", "r²SCAN relaxations and searches for lower states under strain of the perfect supercell, in the DFT code, 4 runs (224 atoms): 253 to 613 s each on 8 vCPUs (AMD EPYC).", "r²SCAN relaxations and searches for lower states under strain, in the DFT code (225 atoms): 876 s on 8 vCPUs (AMD EPYC).", "r²SCAN saddle search and search for lower states, in the DFT code, 2 runs: 315 to 463 s each on 8 vCPUs (Intel Xeon)."]}